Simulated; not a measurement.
{"reaction": "Ru(PhEt)(chd) + CH3 → Ru(cyclo[C(CH2CH2)CHCHCHCHCH])(chd) + CH4", "what": "Abstraction in the gas: CH3 takes H from C.", "abbreviations": {"PhEt": "ethylbenzene, C8H10", "chd": "1,3-cyclohexadiene, C6H8"}, "about": "One reaction of two uncharged molecules in the gas. The first is a precursor for atomic layer or chemical vapour deposition, a fragment of one or the product of its earlier exchanges, and the other a co-reactant, etchant, by-product or radical that it may meet. Such reactions run where doses overlap, and are only analogues of those on a surface. The reaction was listed by rule, so the same pair may react faster in another way, and its molecules may never have been made. Each is taken as a monomer, though some, such as BH3 and many of Al's, dimerise. Formulas show which atoms are joined, and no multiple bonds.", "method": {"program": "PySCF 2.15.1, in Gaussian basis sets with density fitting. Elements beyond Kr have scalar-relativistic core potentials, and lighter ones no relativity.", "search": "The learned potential OrbMol-v2 searched each molecule's shapes, conformers and spins. It sought the path from random guesses with the bonds half made, and by drawing the free molecules together, and followed each saddle down on both sides. Isomers of one complex are taken to interconvert freely.", "structures": "The lowest few forms of each molecule and the lowest path's saddles were relaxed in ωB97X-D3(BJ), in def2-TZVP with def2-SVP on C and H. So were that path's intermediates, and the reactants' complex and the deepest one where the potential binds them by over 34 kJ/mol, in one whole spin. That functional also gave the harmonic vibrations (by finite differences), the dipoles, the Mayer bond orders and the Hirshfeld charges, whose free atoms are spherical, spin-restricted Hartree–Fock ones.", "energies": "Single points on those structures in def2-TZVPD, with no counterpoise correction. ωB97M-V is the main method, and each molecule has the spin that is lowest in it. Open shells are unrestricted, and so is a singlet saddle, pair's complex or molecule with a partly filled d shell, where ωB97X-D3(BJ) finds that lower. Those states were tested for stability only in that functional, from which the others start. The d⁰ molecules of Cr, Ru and Os were tested too, unless a doubt says otherwise, but are taken as open shells only where all four functionals prefer that by 8 kJ/mol or more, since exact exchange favours it. Other singlet molecules are restricted and untested. r²SCAN has no exact exchange, and usually puts barriers too low. Spin–orbit coupling is left out, but for the levels of free O, OH and halogen atoms, which are from separate first-order PBE0 runs in our DFT code.", "thermal_terms": "Ideal gases at 1 bar, of rigid rotors with unscaled harmonic vibrations, each in one conformer. The entropy of modes under about 100 cm⁻¹ is damped by Grimme's formula. All the methods share these terms.", "rates": "Transition-state theory from the free reactants over each saddle, with Eckart's tunnelling. That is in series with their meeting, as hard spheres 5 Å across, and with the products' parting, by detailed balance with such a meeting (or for a single product, with its falling apart at kT/h). They're forward rates, in the limit of high pressure, with any complex in a steady state. An error of 10 kJ/mol changes one eightfold at 300 °C. The shared entropies' error can be tenfold too, and isn't in the spread."}, "known_errors": ["Against measurements on small molecules, ωB97M-V missed three of our five marks. Its reaction enthalpies are off by 7 kJ/mol on average (8%) in 27 cases with no transition metal, which passed, and by 20 (24%) in 14 with one, which missed. Its 16 rates of abstraction are off threefold on average, which passed. Its 12 other rates are off twentyfold, and their changes between like cases by 106%, which missed. The worst are its only two of transition metals: Ti(NMe2)4 with NH3 is ten million times too slow, for no known reason, and Fe(CO)4 with H2, which changes spin, 20,000 times too fast. Its 20 activation energies are off by 7 kJ/mol (42%), which missed. In that order CCSD(T), which lacks that Ti case, is off by 6%, 16%, elevenfold, eightfold and 21%. Four more cases have no calculated rate. Nearly all the rates are of silanes and germanes, and none is of Mo, W, Ru, Rh or Ir, nor of an exchange between centres, a silylation, an addition to an oxo or a transfer of O.", "In 47 random cases with a rate, most of them small, a separate search from other random starts gave one over ten times higher in 1 (2%), by 300,000 times, and over ten times lower in 2.", "DFT refines only the potential's lowest saddle for a stage, unless that fails. "], "molecules": {"Ru(PhEt)(chd)": {"spin": "singlet", "reacting_bonds": ["C–H 1.10 Å, order 0.97"], "charges_e": ["Ru +0.32", "C -0.12"], "dipole_D": 2.2, "symmetry_number": 1}, "CH3": {"spin": "doublet", "dipole_D": 0.0, "symmetry_number": 6}, "Ru(cyclo[C(CH2CH2)CHCHCHCHCH])(chd)": {"spin": "doublet", "charges_e": ["Ru +0.32"], "dipole_D": 2.19, "symmetry_number": 1}, "CH4": {"spin": "singlet", "reacting_bonds": ["C–H 1.10 Å, order 1.00"], "dipole_D": 0.0, "symmetry_number": 12}}, "reaction_enthalpy_at_298_K_kJ_mol": {"ωB97M-V": -16.5, "PW6B95-D3(BJ)": -20.6, "PBE0-D3(BJ)": -18.2, "r²SCAN-D4": -17.5, "range": "4.1 kJ/mol, 23% of their mean size", "signs": "agree"}, "of_which_zero_point_kJ_mol": 0.7, "reaction_entropy_at_298_K_J_mol_K": -4.2, "ωB97M-V_reaction_free_energy_at_1_bar_kJ_mol": {"100 °C": -15.1, "200 °C": -15.0, "300 °C": -14.9, "400 °C": -14.9}, "paths": [{"whole_spin": "doublet", "tries": 224, "path": "The lowest found. A lower one may exist.", "stages": [{"saddle_between": "the reactants' complex and the products' complex, by descents on the potential, whose saddle is like this one", "imaginary_mode_cm-1": "1797i", "enthalpy_over_the_free_reactants_at_298_K_kJ_mol": {"ωB97M-V": 54.7, "PW6B95-D3(BJ)": 44.6, "PBE0-D3(BJ)": 39.2, "r²SCAN-D4": 39.1, "range": "15.6 kJ/mol, 35% of their mean size", "signs": "agree"}, "of_which_zero_point_kJ_mol": -3.9, "entropy_at_298_K_J_mol_K": -134.1, "parting": ["C–H 1.32 Å, order 0.53"], "forming": ["C–H 1.36 Å, order 0.54"], "charge_on_the_first_reactants_atoms_e": 0.02, "spin_on_them": 0.5, "structure_Å": "Ru 0.00 0.00 0.00; C 1.13 -3.04 -3.33; H 2.08 -2.63 -3.71; H 0.31 -2.88 -4.05; H 1.32 -4.35 -3.34; C 0.81 -2.64 -1.90; H -0.10 -3.17 -1.56; H 1.62 -2.95 -1.23; C 0.59 -1.15 -1.77; C 1.67 -0.30 -1.43; H 2.65 -0.74 -1.23; C 1.46 1.09 -1.23; H 2.28 1.73 -0.90; C 0.18 1.66 -1.47; H 0.00 2.72 -1.31; C -0.90 0.81 -1.83; H -1.90 1.22 -1.93; C -0.71 -0.60 -1.98; H -1.55 -1.24 -2.23; C 0.61 -0.41 1.98; H 1.66 -0.36 2.28; C -0.23 0.73 1.97; H 0.13 1.72 2.26; C -1.53 0.49 1.40; H -2.14 1.38 1.21; C -2.33 -0.74 1.83; H -2.77 -0.58 2.83; H -3.17 -0.88 1.14; C -1.42 -1.98 1.83; H -1.40 -2.47 2.82; H -1.79 -2.74 1.12; C -0.01 -1.59 1.42; H 0.67 -2.43 1.23; C 1.50 -5.70 -3.26; H 2.50 -5.84 -2.83; H 1.42 -6.06 -4.29; H 0.70 -6.06 -2.61"}], "lowest_complexes_found": [{"what": "the reactants' complex", "enthalpy_over_the_free_reactants_at_298_K_kJ_mol": {"ωB97M-V": -3.5, "PW6B95-D3(BJ)": -4.3, "PBE0-D3(BJ)": -3.8, "r²SCAN-D4": -2.1, "range": "2.2 kJ/mol, of values near zero", "signs": "agree"}, "entropy_at_298_K_J_mol_K": -95.1, "parting": ["C–H 1.10 Å, order 0.97"], "forming": ["C–H 4.75 Å, order 0.00"], "charge_on_the_first_reactants_atoms_e": -0.02, "spin_on_them": 0.04}]}], "rates": {"°C": [100, 200, 300, 400], "log10_rate_constant_cm3_per_molecule_and_s": {"ωB97M-V": [-20.1, -18.9, -18.0, -17.3], "PW6B95-D3(BJ)": [-18.7, -17.8, -17.0, -16.5], "PBE0-D3(BJ)": [-18.0, -17.2, -16.6, -16.1], "r²SCAN-D4": [-18.0, -17.2, -16.5, -16.0], "range": [2.1, 1.7, 1.5, 1.3]}, "ωB97M-V_log10_chance_per_collision": [-10.8, -9.7, -8.8, -8.2], "ωB97M-V_limited_at_300_°C_by": "a saddle", "ωB97M-V_tunnelling_factor_at_the_highest_saddle": [13.0, 4.3, 2.6, 2.0]}, "run_times": ["search over shapes, conformers and spins, with the learned potential OrbMol-v2, 2 runs (32 to 33 atoms): 204 to 227 s each on 16 vCPUs (AMD EPYC).", "ωB97X-D3(BJ) relaxations and vibrations, and single points in four functionals, in PySCF, 2 runs (32 to 33 atoms): 4,570 to 7,515 s each on 16 vCPUs (AMD EPYC, Intel Xeon).", "search over shapes, conformers and spins, with the learned potential OrbMol-v2, 2 runs (4 to 5 atoms): 9 to 13 s each on 4 vCPUs (AMD EPYC, Intel Xeon).", "ωB97X-D3(BJ) relaxations and vibrations, and single points in four functionals, in PySCF, 2 runs (4 to 5 atoms): 15 to 17 s each on 4 vCPUs (AMD EPYC).", "search for a reaction's path, with the learned potential OrbMol-v2, 2 runs (37 atoms): 1,042 to 1,927 s each on 16 vCPUs (AMD EPYC, Intel Xeon).", "ωB97X-D3(BJ) saddle search and vibrations, and single points in four functionals, in PySCF (37 atoms): 9,096 s on 16 vCPUs (AMD EPYC).", "ωB97X-D3(BJ) relaxation of a complex, its vibrations, and single points in four functionals, in PySCF (37 atoms): 8,470 s on 16 vCPUs (AMD EPYC)."]}